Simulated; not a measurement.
{"material": "P-1 Nb₂Se₉(010) on R3m MoS₂(0001)", "family": "junctions of semiconductors and insulators", "design": {"substrate": "MoS2 R3m", "film": "Nb2Se9", "fit": 1}, "method": "One abrupt interface between two stoichiometric slabs in vacuum, at 0 K, with the film strained to the substrate. Indices are on the axes of each space group's standard setting. Each crystal was relaxed beforehand in r²SCAN+rVV10 in VASP. The learned potential PET-MAD ranked its faces and endings, and with D3 chose the arrangement, and but for magnetic metals and some other magnets set the film's thinning and inner displacements and each slab's far face, which DFT holds as they are. r²SCAN+rVV10 in our DFT code (PAW, 480 eV, dipole correction) relaxed up to 6 Å on each side of the interface, and the same atoms of each slab alone, for up to three pairs of endings. The values are those of the pair with the highest work of separation less the cost of its two cuts, which is the potential's less what the bare slabs gain in DFT. Band edges are those of the unstrained bulk crystals in HSE06, plus any spin–orbit shift from r²SCAN in VASP, lined up by the atoms' potentials in each slab's middle, and followed to the interface along any field there.", "check_against_measurements": {"summary": "The valence offsets were compared with published measurements on 103 pairs, whatever face was measured, and the conduction offsets on 40, many of them derived from measured gaps. They were 0.91 and 0.93 eV off (root mean square). Half of the valence offsets were within 0.38 eV, but 19 missed by over 1 eV, and the worst by 3.9 eV. Sorted afterwards, those with a face that is said to be made neutral by a partly filled plane, or with a warning of a field, did no better than predicting no change, and those with a gap of over 6 eV were about 1.2 eV off. The work and the dipole are unchecked. About a fifth of the library was added after this comparison: most of its magnets, ordered alloys and semimetals, every crystal of over 24 atoms, and those with Pr, Nd or a noble gas.", "properties": {"valence offset": {"bar": "missed, with a mean error in a change of 0.92 eV, against a bar of 0.35 and 1.76 for predicting no change", "least_change_taken_as_resolved": "0.95 eV"}, "conduction offset": {"bar": "missed, with a mean error in a change of 0.70 eV, against a bar of 0.35 and 1.42 for predicting no change", "least_change_taken_as_resolved": "0.95 eV"}}}, "known_limit": "Our DFT code often warns that a k-mesh, which is shifted off Γ, lacks the crystal's symmetry. For 107 bulk crystals with that warning, the HSE06 gaps were within 0.1 eV of VASP's. Its effect on the slabs is untested.", "warnings": ["Nothing tests how far the two crystals would react in time, or whether this interface could be grown. Other faces, endings or oxygen contents can give very different values."], "caution": "Some of these results are doubtful; see the notes after them.", "substrate": {"formula": "MoS2", "space_group": "R3m", "lattice_lengths_A": [3.178, 3.178, 18.608], "face": "(0001)", "cells_in_the_ending": 1, "outer_planes_before_relaxing": "S, Mo at 1.6 Å", "on_the_relaxed_bare_face": "each element's outermost atom lies at a depth of 0.0 Å for S and 1.6 Å for Mo", "hse06_gap_eV": 1.41, "r2scan_rvv10_gap_without_spin_orbit_coupling_eV": 1.02, "spin_orbit_coupling_included": true, "bare_ionisation_energy_eV": 5.74, "bare_electron_affinity_eV": 4.33}, "film": {"formula": "Nb2Se9", "space_group": "P-1", "lattice_lengths_A": [8.204, 8.385, 8.469], "face": "(010)", "cells_in_the_ending": 1, "outer_planes_before_relaxing": "Se, Se at 0.6 Å, NbSe at 1.0 Å, Se₄ at 2.4 Å", "on_the_relaxed_bare_face": "each element's outermost atom lies at a depth of 0.0 Å for Se and 1.6 Å for Nb", "note": "The lattice lengths are the unstrained crystal's, and the bare levels the strained film's.", "hse06_gap_eV": 1.49, "r2scan_rvv10_gap_without_spin_orbit_coupling_eV": 0.92, "spin_orbit_coupling_included": true, "bare_ionisation_energy_eV": 5.84, "bare_electron_affinity_eV": 4.35}, "fit": "1 cell of Nb₂Se₉(010) on 8 of MoS₂(0001), with [001] along [41-50], in 70.0 Å² and 162 atoms; the film is strained by +4.4% and −3.3% in the plane and +0.7% along its normal", "values": {"valence_offset_eV": -0.21, "conduction_offset_eV": -0.13, "work_of_separation_J_per_m2": 0.23, "shortest_distance_across_A": 3.27, "interface_dipole_eV": -0.1, "alignment": "between types I and II, as the two conduction edges are nearly level"}, "standard_errors": {}, "definitions": {"valence_offset_eV": "The film's valence edge less the substrate's.", "conduction_offset_eV": "The film's conduction edge less the substrate's.", "work_of_separation_J_per_m2": "The energy to part the interface into two relaxed slabs, with the film still strained.", "shortest_distance_across_A": "The shortest distance between an atom of the substrate and one of the film.", "interface_dipole_eV": "How far joining raises the film's levels against the substrate's, from where a common vacuum level puts them."}, "search": ["the learned potential PET-MAD, with D3's dispersion, relaxed 32 placings, and has a work of separation of 0.27 J/m² for this one", "MoS₂ ends, before relaxing and in one cell of its face, in S, Mo at 1.6 Å", "Nb₂Se₉ ends, before relaxing and in one cell of its face, in Se, Se at 0.6 Å, NbSe at 1.0 Å, Se₄ at 2.4 Å"], "other_endings": [], "bonding": "shortest distance across 3.27 Å (Se–S, the film's atom first); contacts within 1.17 times their covalent radii and 0.7 Å of both atoms' shortest: none", "structure": {"cell_A": [[-1.589, 8.256, 0.0], [-7.944, -2.752, 0.0], [0.0, 0.0, 64.0]], "symbols": "S Mo S S Mo S S Mo S S Mo S S Mo S S Mo S S Mo S S Mo S S Mo S S Mo S S Mo S S Mo S S Mo S S Mo S S Mo S S Mo S S Mo S S Mo S S Mo S S Mo S S Mo S S Mo S S Mo S S Mo S S Mo S S Mo S S Mo S S Mo S S Mo S S Mo S S Mo S S Mo S Se Se Nb Se Se Se Se Se Nb Se Se Se Se Nb Se Se Se Se Se Nb Se Se Se Se Nb Se Se Se Se Se Nb Se Se Se Se Nb Se Se Se Se Se Nb Se Se Se Se Nb Se Se Se Se Se Nb Se Se Se Se Nb Se Se Se Se Se Nb Se Se", "substrate_atoms": 96, "positions_from_the_learned_potential_A": [[-4.77, 0.93, 7.74], [-4.77, 2.76, 9.29], [-4.77, 0.93, 10.85], [-6.36, -0.0, 13.88], [-6.36, 1.83, 15.44], [-6.36, 0.0, 16.99], [-6.36, 1.83, 20.09], [-4.77, 0.92, 21.64], [-6.36, 1.83, 23.2], [-4.77, 0.9, 26.23], [-4.77, 2.74, 27.78], [-4.76, 0.92, 29.35], [-6.36, 3.68, 7.74], [-6.36, 5.51, 9.29], [-6.36, 3.68, 10.85], [-7.94, 2.75, 13.88], [-7.94, 4.59, 15.44], [-7.94, 2.75, 16.99], [-7.94, 4.59, 20.09], [-6.36, 3.67, 21.64], [-7.94, 4.59, 23.2], [-6.35, 3.66, 26.22], [-6.36, 5.49, 27.77], [-6.36, 3.66, 29.31], [-1.59, 0.93, 7.74], [-1.59, 2.76, 9.29], [-1.59, 0.93, 10.85], [-3.18, -0.0, 13.88], [-3.18, 1.83, 15.44], [-3.18, 0.0, 16.99], [-3.18, 1.83, 20.09], [-1.59, 0.92, 21.64], [-3.18, 1.83, 23.2], [-1.59, 0.9, 26.22], [-1.58, 2.73, 27.77], [-1.59, 0.89, 29.32], [-3.18, 3.68, 7.74], [-3.18, 5.51, 9.29], [-3.18, 3.68, 10.85], [-4.77, 2.75, 13.88], [-4.77, 4.59, 15.44], [-4.77, 2.75, 16.99], [-4.77, 4.59, 20.09], [-3.18, 3.67, 21.64], [-4.77, 4.59, 23.2], [-3.18, 3.66, 26.22], [-3.18, 5.49, 27.77], [-3.17, 3.66, 29.32], [-4.77, 6.43, 7.74], [-3.18, 0.01, 9.29], [-4.77, 6.43, 10.85], [-6.36, 5.5, 13.88], [-4.77, -0.92, 15.44], [-6.36, 5.5, 16.99], [-4.77, -0.92, 20.09], [-4.77, 6.42, 21.64], [-4.77, -0.92, 23.2], [-4.77, 6.41, 26.22], [-3.18, -0.02, 27.77], [-4.77, 6.41, 29.33], [-6.36, -1.83, 7.74], [-6.36, 0.01, 9.29], [-6.36, -1.82, 10.85], [-0.0, 0.0, 13.88], [-7.94, -0.92, 15.44], [-7.94, -2.75, 16.99], [-7.94, -0.92, 20.09], [-6.36, -1.83, 21.64], [-7.94, -0.92, 23.2], [-6.36, -1.84, 26.23], [-6.35, -0.01, 27.79], [-6.35, -1.85, 29.34], [-7.95, 0.93, 7.74], [-7.95, 2.76, 9.29], [-7.95, 0.93, 10.85], [-1.59, 2.75, 13.88], [-1.59, 4.59, 15.44], [-1.59, 2.75, 16.99], [-1.59, 4.59, 20.09], [-7.94, 0.92, 21.64], [-1.59, 4.59, 23.2], [-7.93, 0.9, 26.22], [-7.95, 2.73, 27.77], [-7.95, 0.91, 29.34], [-1.59, 6.43, 7.74], [-0.0, 0.01, 9.29], [-1.59, 6.43, 10.85], [-3.18, 5.5, 13.88], [-3.18, 7.34, 15.44], [-3.18, 5.5, 16.99], [-3.18, 7.34, 20.09], [-1.59, 6.42, 21.64], [-3.18, 7.34, 23.2], [-1.59, 6.41, 26.22], [-1.59, 8.24, 27.78], [-1.59, 6.4, 29.34], [-8.11, 3.94, 56.26], [-1.39, 0.34, 55.46], [-8.3, 5.85, 54.62], [-6.16, 4.63, 55.18], [-7.44, 0.05, 54.37], [-2.39, 3.86, 53.68], [-3.99, 7.25, 53.8], [-3.94, 2.12, 53.73], [-1.49, 1.44, 53.04], [-5.1, -0.56, 53.81], [-9.01, 5.07, 52.48], [-5.14, 4.86, 51.54], [-7.04, 3.05, 51.45], [-3.22, 3.04, 51.36], [-0.72, 2.54, 50.71], [-2.72, 5.5, 50.6], [-2.18, 0.74, 50.59], [-5.38, 1.67, 50.47], [-7.79, 5.93, 49.28], [-6.03, 3.99, 49.19], [-3.32, 4.04, 48.83], [-5.81, 6.43, 48.19], [-7.71, 2.41, 47.88], [-2.26, 7.55, 47.24], [-7.5, 4.86, 46.88], [-5.73, 2.92, 46.79], [-6.55, -1.08, 45.59], [-1.81, 2.6, 45.48], [-2.86, 6.09, 45.47], [-3.27, 0.8, 45.36], [-0.79, 0.3, 44.69], [-6.46, 5.79, 44.64], [-8.38, 3.98, 44.51], [-4.45, 3.69, 43.22], [-6.4, 1.86, 43.1], [-2.53, 1.86, 43.05], [-7.99, -1.39, 42.38], [-2.05, 4.33, 42.27], [-1.51, -0.44, 42.26], [-4.71, 0.49, 42.14], [-7.12, 4.75, 40.95], [-5.35, 2.81, 40.86], [-2.65, 2.86, 40.5], [-5.14, 5.26, 39.86], [-7.04, 1.23, 39.55], [-1.59, 6.38, 38.91], [-6.83, 3.68, 38.55], [-5.06, 1.74, 38.46], [-7.47, 6.0, 37.27], [-1.14, 1.42, 37.15], [-2.19, 4.91, 37.14], [-2.59, -0.37, 36.85], [-1.67, 7.39, 36.36], [-5.81, 4.62, 36.29], [-7.69, 2.82, 36.2], [-3.8, 2.56, 35.37], [-6.0, 0.02, 33.65], [-1.75, 0.82, 34.63], [-8.83, 5.62, 34.01], [-0.78, 3.29, 34.07], [-2.43, 6.63, 33.99], [-3.67, -0.42, 33.04], [-6.65, 3.13, 32.7], [-4.46, 2.02, 33.15], [-1.84, 2.13, 32.33], [-4.74, 4.33, 32.13]], "relaxed_positions_A": [[-4.77, 0.93, 7.74], [-4.77, 2.76, 9.29], [-4.77, 0.93, 10.85], [-6.36, 0.0, 13.88], [-6.36, 1.83, 15.44], [-6.36, 0.0, 16.99], [-6.36, 1.83, 20.09], [-4.77, 0.92, 21.64], [-6.36, 1.83, 23.2], [-4.77, 0.91, 26.25], [-4.76, 2.74, 27.79], [-4.76, 0.91, 29.36], [-6.36, 3.68, 7.74], [-6.36, 5.51, 9.29], [-6.36, 3.68, 10.85], [-7.94, 2.75, 13.88], [-7.94, 4.59, 15.44], [-7.94, 2.75, 16.99], [-7.94, 4.59, 20.09], [-6.36, 3.67, 21.64], [-7.94, 4.59, 23.2], [-6.35, 3.66, 26.24], [-6.35, 5.49, 27.79], [-6.36, 3.65, 29.33], [-1.59, 0.93, 7.74], [-1.59, 2.76, 9.29], [-1.59, 0.93, 10.85], [-3.18, 0.0, 13.88], [-3.18, 1.83, 15.44], [-3.18, 0.0, 16.99], [-3.18, 1.83, 20.09], [-1.59, 0.92, 21.64], [-3.18, 1.83, 23.2], [-1.58, 0.9, 26.24], [-1.58, 2.74, 27.79], [-1.58, 0.89, 29.33], [-3.18, 3.68, 7.74], [-3.18, 5.51, 9.29], [-3.18, 3.68, 10.85], [-4.77, 2.75, 13.88], [-4.77, 4.59, 15.44], [-4.77, 2.75, 16.99], [-4.77, 4.59, 20.09], [-3.18, 3.67, 21.64], [-4.77, 4.59, 23.2], [-3.17, 3.66, 26.24], [-3.17, 5.49, 27.79], [-3.16, 3.66, 29.33], [-4.77, 6.43, 7.74], [-3.18, 0.01, 9.29], [-4.77, 6.43, 10.85], [-6.36, 5.5, 13.88], [-4.77, -0.92, 15.44], [-6.36, 5.5, 16.99], [-4.77, -0.92, 20.09], [-4.77, 6.42, 21.64], [-4.77, -0.92, 23.2], [-4.76, 6.41, 26.24], [-3.18, -0.01, 27.79], [-4.76, 6.41, 29.35], [-6.36, -1.83, 7.74], [-6.36, 0.01, 9.29], [-6.36, -1.82, 10.85], [0.0, 0.0, 13.88], [-7.94, -0.92, 15.44], [-7.94, -2.75, 16.99], [-7.94, -0.92, 20.09], [-6.36, -1.83, 21.64], [-7.94, -0.92, 23.2], [-6.35, -1.84, 26.25], [-6.35, -0.01, 27.81], [-6.35, -1.85, 29.36], [-7.95, 0.93, 7.74], [-7.95, 2.76, 9.29], [-7.95, 0.93, 10.85], [-1.59, 2.75, 13.88], [-1.59, 4.59, 15.44], [-1.59, 2.75, 16.99], [-1.59, 4.59, 20.09], [-7.94, 0.92, 21.64], [-1.59, 4.59, 23.2], [-7.93, 0.9, 26.24], [-7.94, 2.73, 27.79], [-7.94, 0.91, 29.36], [-1.59, 6.43, 7.74], [-0.0, 0.01, 9.29], [-1.59, 6.43, 10.85], [-3.18, 5.5, 13.88], [-3.18, 7.34, 15.44], [-3.18, 5.5, 16.99], [-3.18, 7.34, 20.09], [-1.59, 6.42, 21.64], [-3.18, 7.34, 23.2], [-1.58, 6.41, 26.24], [-1.58, 8.24, 27.79], [-1.58, 6.4, 29.35], [-8.11, 3.93, 56.32], [-1.4, 0.32, 55.52], [-8.3, 5.84, 54.69], [-6.17, 4.61, 55.25], [-7.44, 0.03, 54.44], [-2.4, 3.85, 53.75], [-3.99, 7.23, 53.87], [-3.95, 2.1, 53.79], [-1.49, 1.42, 53.11], [-5.1, -0.57, 53.88], [-9.01, 5.06, 52.54], [-5.15, 4.85, 51.61], [-7.04, 3.04, 51.52], [-3.22, 3.02, 51.42], [-0.72, 2.52, 50.77], [-2.72, 5.49, 50.66], [-2.19, 0.72, 50.66], [-5.39, 1.66, 50.54], [-7.8, 5.91, 49.34], [-6.03, 3.97, 49.26], [-3.33, 4.02, 48.9], [-5.81, 6.42, 48.25], [-7.72, 2.39, 47.95], [-2.26, 7.54, 47.3], [-7.5, 4.84, 46.95], [-5.74, 2.91, 46.85], [-6.56, -1.1, 45.66], [-1.81, 2.59, 45.54], [-2.87, 6.07, 45.54], [-3.28, 0.78, 45.42], [-0.79, 0.29, 44.76], [-6.46, 5.78, 44.7], [-8.39, 3.97, 44.57], [-4.46, 3.68, 43.29], [-6.41, 1.85, 43.17], [-2.53, 1.84, 43.11], [-7.99, -1.41, 42.44], [-2.05, 4.31, 42.33], [-1.52, -0.46, 42.33], [-4.72, 0.48, 42.21], [-7.13, 4.73, 41.02], [-5.36, 2.8, 40.93], [-2.66, 2.85, 40.57], [-5.14, 5.24, 39.92], [-7.04, 1.22, 39.62], [-1.59, 6.36, 38.97], [-6.83, 3.66, 38.62], [-5.07, 1.73, 38.52], [-7.47, 5.98, 37.33], [-1.14, 1.41, 37.22], [-2.19, 4.89, 37.21], [-2.62, -0.38, 36.9], [-1.66, 7.35, 36.46], [-5.78, 4.6, 36.39], [-7.67, 2.8, 36.24], [-3.81, 2.52, 35.42], [-6.08, 0.05, 33.62], [-1.78, 0.87, 34.67], [-8.85, 5.63, 34.12], [-0.77, 3.34, 34.05], [-2.47, 6.64, 34.11], [-3.64, -0.38, 33.06], [-6.66, 3.25, 32.79], [-4.5, 2.01, 33.21], [-1.89, 2.11, 32.37], [-4.71, 4.32, 32.13]], "largest_force_eV_per_A": 0.068}, "notes_on_the_results": {"warnings": ["Alone, the slab of Nb₂Se₉ has states deep in its gap, as a face that isn't fully reconstructed does. Its bare levels, the dipole and the work may therefore be far from a real surface's, and so may the line-up where the crystals hardly bond.", "The joined cell has next to no gap in r²SCAN, so the offsets depend on how the states there are filled.", "The joined cell has rearranged, moving an atom of Se in Nb₂Se₉ by 1.4 Å, and another search could end elsewhere.", "Alone, the slab of Nb₂Se₉ has rearranged, moving an atom of Se by 1.2 Å, much as in the joined cell. Its bare levels are that slab's, and the work is measured against it."]}, "run_times": ["structure search with the learned potential PET-MAD and D3 (162 atoms): 262 s on 16 vCPUs (AMD EPYC).", "r²SCAN+rVV10 potentials and edges of a bulk crystal in our DFT code, 2 runs (3 to 22 atoms): 9 to 24 s each on 16 vCPUs (AMD EPYC).", "HSE06 band edges of a bulk crystal in our DFT code (3 atoms): 17 s on 16 vCPUs (AMD EPYC).", "HSE06 band edges of a bulk crystal in our DFT code (22 atoms): 25 s on 60 vCPUs (AMD EPYC).", "r²SCAN+rVV10 relaxation of a slab in our DFT code, 3 runs (66 to 162 atoms): 47 to 406 s each on 16 vCPUs (Intel Xeon).", "r²SCAN+rVV10 single point of a slab in our DFT code (162 atoms): 173 s on 60 vCPUs (AMD EPYC).", "r²SCAN+rVV10 single point of a slab in our DFT code, 2 runs (66 to 96 atoms): 140 to 205 s each on 16 vCPUs (Intel Xeon)."]}